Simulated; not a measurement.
{"subject": "How a conductor's surface scatters electrons", "conductor": "MoSi2 (C11b)", "axes_of_its_indices_A_and_degrees": [3.202, 3.202, 7.818, 90.0, 90.0, 90.0], "face": "MoSi2(110)", "its_state": "one adsorbed C in the cell", "cell's_area_A2": 141.6, "method": "Reflections of Bloch states by plane-wave PAW DFT, on structures relaxed in r²SCAN.", "no_result": {"r²SCAN": "The cell is too narrow for this Fermi surface, as uniform scattering among the states that it can join would lose only 0.42 of the drift.", "PBEsol": "The cell is too narrow for this Fermi surface, as uniform scattering among the states that it can join would lose only 0.47 of the drift.", "LAK": "The cell is too narrow for this Fermi surface, as uniform scattering among the states that it can join would lose only 0.39 of the drift."}, "our_tests": "Wider cells didn't settle this. In r²SCAN, in six cells of MoSi2(110) with 1.5 to 3.1 times the usual area, uniform scattering would still lose only 0.46 to 0.76 of the drift. One adsorbed O's cross-section scattered between 23 and 51 Å² in them, each with a mesh's error of 16 to 31%, against 9 Å² in the usual cell.", "run_times": ["r²SCAN relaxation of a face in the DFT code (120 atoms): 10 s on one H200.", "r²SCAN Fermi surface of the perfect crystal (3 atoms): 7 s on 16 vCPUs (AMD EPYC).", "PBEsol Fermi surface of the perfect crystal (3 atoms): 6 s on 16 vCPUs (AMD EPYC).", "relaxations with a learned potential, and not DFT (121 atoms): 3 s on one shared H100.", "r²SCAN relaxation of a face in the DFT code (121 atoms): 65 s on 32 vCPUs (AMD EPYC).", "r²SCAN reflections at a slab's faces in the DFT code (265 atoms): 560 s on one H100.", "PBEsol reflections at a slab's faces in the DFT code (265 atoms): 550 s on one H200.", "LAK Fermi surface of the perfect crystal (3 atoms): 10 s on 16 vCPUs (AMD EPYC).", "LAK reflections at a slab's faces in the DFT code (265 atoms): 557 s on one H200."]}